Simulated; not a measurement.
{"property": "local vibrational modes of a defect", "host": "Hf₀.₅Zr₀.₅O₂ in hafnia's polar orthorhombic form, with Hf and Zr in alternate (001) planes", "formula": "HfZrO4", "defect": "an interstitial O", "symbol": "O_i", "charge": "-2", "space_group_of_the_host": "Pc", "series": ["Local modes of an interstitial atom in Hf₀.₅Zr₀.₅O₂ in hafnia's polar orthorhombic form, with Hf and Zr in alternate (001) planes", "Local modes of O_i in Hf₀.₅Zr₀.₅O₂ in hafnia's polar orthorhombic form, with Hf and Zr in alternate (001) planes, by charge", "Local modes of O_i(-2) across hosts"], "method": "Every value is calculated by DFT, and not measured, in the plane-wave PAW program VASP 6.6.1, and is in the meta-GGA r²SCAN unless it's under another method's name. The cell has 96 sites, on the lattice of r²SCAN in our DFT code, with one mean-value k-point, a cutoff of 500 eV and the PAW files Hf_sv_GW, O_GW_new and Zr_sv_GW. Its charge has a uniform background, and its forces no correction for that. Each run began with a rough one in PBEsol, from neutral atoms, whose mismatch in charge can set off a BRMIX warning there. The form and spin that it starts from were the lowest at this charge in HSE06, in a search of many sites, shapes and spins in our DFT code, on an earlier build, in which this charge is stable for some Fermi levels. That leaves out states whose carrier spreads into the host's bands. Such a search misses a lower form in about 4% of cases. r²SCAN relaxed that start, and moved the light atom (O#1) by ±0.02 Å along three axes. The other force constants began as the perfect supercell's in r²SCAN, with guessed springs for new bonds. Those that a local mode needs were then calculated, by further moves along it, until at least 95% of it lay along calculated moves. That analysis is by our own code. To compare methods, the screened hybrid HSE06 and the GGAs PBEsol and RPBE were each set to relax the defect in that cell, and to move it there along the highest of those modes, up to three (only the highest of a degenerate set), allowing for a small change in their shape. All keep that one lattice. Each method's own would change its values. There is no dispersion term, spin–orbit coupling, temperature or zero-point expansion of the lattice.", "lab_check": "For modes of heavier atoms, r²SCAN passed a check against 45 measured lines in semiconductors, with none in an oxide. It found no mode for one. Its harmonic values of the rest were 2.0% off on average and 9% at worst, and its changes between defects in one host were 8% off, with the right sign in 269 of the 270 that were over 3%. HSE06 was about 2% off, and PBEsol and RPBE 3 to 4% too low. Over both H and heavier atoms, 45 isotope shifts were 4.6% off. Most of the measured lines were read in abstracts, reviews and tables, and no mode in a gap of the host's bands was among them.", "known_error": "In 95 defects in oxides, nitrides and other crystals with wide gaps, a cell of about twice this size changed local modes by 0.5% on average and 2.6% at most, but for one that relaxed otherwise. A 2×2×2 k-mesh changed those of about 120 defects by 0.2% on average and 3% at most. Harder PAW files at 950 eV changed 115 defects' modes by 0.5% on average and 7% at most. Moving every atom changed three defects' by at most 0.2%. A mode near a band's edge can count as local in one cell and not in another, and one can be missed if it's weakly localised, above all in a gap, or if it lies mostly on a displaced neighbour. Under 1,000 cm⁻¹ HSE06's values, which come from its forces, are now and then rough. ", "definitions": "A local mode here lies outside the perfect crystal's phonon bands (over 1% above their top, or in a gap and 2.5% clear of them), and has at least 30% of its kinetic energy on the light atoms and their neighbours. The defect's other atoms may have modes of their own, which are given apart, and only where they were calculated and lie over 2% above the bands. The point group is that of the atoms within about 3 Å of the defect, to 0.05 Å. Modes that it makes degenerate are given as one, at their mean, since the cell's shape and its k-points can split them, and can lower the point group too. Wavenumbers are harmonic unless they're called anharmonic, and are for each element's commonest isotope. Whether a mode shows in infrared absorption or Raman scattering isn't calculated. A light atom's force constants and own wavenumbers are with every other atom held, along its three principal axes, and aren't lines of a spectrum. Its quartiles are those of the wavenumbers among which its kinetic energy along that axis is shared once all atoms move. Inside the host's bands these are rough, since they rest mostly on the perfect crystal's force constants, and are no sharp lines. A small v is a vacancy.", "structure_in_r²SCAN": {"shape": "One O lies between the sites, with 3 Zr at 2.08 to 2.86 Å, 1 Hf at 2.10 Å and 6 O at 2.29 to 2.70 Å. Of the host's other atoms, these have drawn together: O–Hf from 3.28 to 2.20 Å.", "point_group": "C1", "atoms_Å": {"O#1": "0.000 0.000 0.000", "Zr#2": "2.001 0.448 -0.360", "Hf#3": "-0.153 0.486 2.033", "Zr#4": "-0.461 -2.014 -0.386", "O#5": "0.600 -1.074 -1.932", "O#6": "-1.063 -1.321 1.664", "O#7": "0.944 2.063 0.869", "O#8": "1.733 -0.410 1.655", "O#9": "-1.827 1.547 0.805", "Zr#10": "-0.509 2.771 -0.484", "O#11": "1.579 -0.514 -3.981"}, "largest_force_left_eV/Å": 0.006}, "electrons_in_r²SCAN": {"net_spin_μB": 0, "least_gap_within_one_spin_at_the_k_point_eV": 4.23, "energies_of_other_net_spins_above_it_unrelaxed_eV": {"2 μB": 4.27}}, "top_of_the_host's_phonon_bands_in_r²SCAN": "784 cm⁻¹, from the force constants of a perfect cell of 144 sites. Those lack the long-range field of the longest longitudinal optical waves, which may lie higher, or in a gap. Without that field a gap among the optical bands can also close, and a mode in it then isn't listed.", "local_modes": [{"r²SCAN_wavenumber_cm⁻¹": 806, "degeneracy": 1, "lies": "3% above the host's phonon bands, but so near them that the longest longitudinal optical waves, which the cell lacks, may reach it", "shares_of_its_kinetic_energy": {"O#11": 0.26, "O#5": 0.15, "O#6": 0.14, "O#1": 0.11, "O#8": 0.04}, "moves_for_a_longest_of_1": {"O#1": "-0.06 0.25 0.59", "Zr#4": "-0.02 -0.04 0.03", "O#5": "0.34 0.04 -0.67", "O#6": "0.48 0.53 -0.08", "O#7": "-0.06 -0.13 0.00", "O#8": "-0.26 0.27 -0.07", "O#9": "0.10 -0.02 0.03", "O#11": "-0.17 -0.58 0.80"}, "changes_of_bonds_with_those_moves": {"O#1–Zr#2": 0.12, "O#1–Hf#3": -0.65, "O#1–Zr#4": 0.37, "O#1–O#5": 1.27, "O#1–O#6": -0.87, "O#1–O#7": -0.53, "O#1–O#8": -0.59, "O#1–O#9": -0.46, "O#1–Zr#10": -0.13}, "isotopes_in_r²SCAN": [{"change": "¹⁸O in place of ¹⁶O at O#1", "wavenumber_cm⁻¹": 802, "shift_cm⁻¹": -3.7}], "by_method_cm⁻¹": {"r²SCAN": 806, "HSE06": 807, "PBEsol": 781, "RPBE": 795}, "methods'_range_as_%_of_their_mean": 3.3}], "light_atoms_in_r²SCAN": [{"atom": "O#1", "neighbours_Å": {"Zr#2": 2.082, "Hf#3": 2.096, "Zr#4": 2.101, "O#5": 2.29, "O#6": 2.376, "O#7": 2.43, "O#8": 2.431, "O#9": 2.525, "Zr#10": 2.859}, "principal_axes": [{"axis": "-0.10 0.40 0.91", "force_constant_eV/Å²": 23.8, "own_wavenumber_cm⁻¹": 636, "quartiles_cm⁻¹": [480, 690, 750]}, {"axis": "0.79 0.59 -0.17", "force_constant_eV/Å²": 19.0, "own_wavenumber_cm⁻¹": 568, "quartiles_cm⁻¹": [430, 580, 690]}, {"axis": "-0.61 0.70 -0.38", "force_constant_eV/Å²": 10.3, "own_wavenumber_cm⁻¹": 418, "quartiles_cm⁻¹": [290, 370, 480]}]}], "bonds_by_method_Å": {"mean from O#1 to Zr#2 and Zr#4": {"r²SCAN": 2.092, "HSE06": 2.085, "PBEsol": 2.093, "RPBE": 2.092}}, "host_crystal": {"primitive_cell_Å": ["0.0000 5.0511 0.0000", "-0.0077 0.0000 5.0781", "5.2654 0.0000 -0.0080"], "supercell_matrices": {"96 sites": [[0, 0, 2], [1, 2, 0], [-2, 0, 1]]}}, "run_times": ["r²SCAN relaxation, force constants and local modes, in VASP, in the small cell (97 atoms): 4,721 s on 16 vCPUs (AMD EPYC).", "HSE06 relaxation and displacements, in VASP, in the small cell (97 atoms): 8,607 s on 32 vCPUs (Intel Xeon).", "PBEsol relaxation and displacements, in VASP, in the small cell (97 atoms): 1,307 s on 16 vCPUs (AMD EPYC).", "RPBE relaxation and displacements, in VASP, in the small cell (97 atoms): 1,283 s on 16 vCPUs (AMD EPYC).", "r²SCAN single point at another spin, in VASP, in the small cell (97 atoms): 585 s on 16 vCPUs (AMD EPYC)."]}